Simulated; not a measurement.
{"material": "Fm-3m Ca(111) on P3₂21 CaIr₂P₂(0001)", "family": "metals on semiconductors and insulators", "design": {"substrate": "CaIr2P2", "film": "Ca", "fit": 1}, "method": "One abrupt interface between two stoichiometric slabs in vacuum, at 0 K, with the film strained to the substrate. Indices are on the axes of each space group's standard setting. Each crystal was relaxed beforehand in r²SCAN+rVV10 in VASP. The learned potential PET-MAD ranked its faces and endings, and with D3 chose the arrangement, and but for magnetic metals and some other magnets set the film's thinning and inner displacements and each slab's far face, which DFT holds as they are. r²SCAN+rVV10 in our DFT code (PAW, 480 eV, dipole correction) relaxed up to 6 Å on each side of the interface, and the same atoms of each slab alone, for up to three pairs of endings. The values are those of the pair with the highest work of separation less the cost of its two cuts, which is the potential's less what the bare slabs gain in DFT. Band edges are those of the unstrained bulk crystals in HSE06, plus any spin–orbit shift from r²SCAN in VASP, lined up by the atoms' potentials in each slab's middle, and followed to the interface along any field there.", "check_against_measurements": {"summary": "The barriers were compared with published measurements on 249 pairs, whatever face was measured and with a pair's two barriers related by its measured gap, and were 0.45 eV off for electrons and 0.53 for holes (root mean square), with the largest misses on wide gaps. Their differences between two substrates under one metal beat predicting none, though for electrons only narrowly without the gaps of over 5 eV, but those between two metals on one substrate didn't: they were 0.44 eV off against 0.38, though 70% of those measured at 0.2 eV or more had the right sign. The works were compared with those of 62 pairs, mostly from liquid drops on ceramics or glass and then raised by 28% (the median by which the solid metals' calculated surface energies exceed their liquids' measured surface tensions), and were 0.76 J/m² too high on average, most of all on nitrides, SiC and diamond, and their differences were worse than predicting none (1.04 against 0.54 J/m²). The dipole is unchecked. Where two metals' barriers were calculated to differ by 0.65 eV or more, the measured difference was typically a third of that, so a ranking of metals is the calculation's, and may not hold in real contacts. The 25 electron barriers that were calculated at 0.6 eV or less, with 1.5 eV or more for holes, were 0.5 eV too low on average. About a fifth of the library was added after this comparison: most of its magnets, ordered alloys and semimetals, every crystal of over 24 atoms, and those with Pr, Nd or a noble gas. Eleven electron barriers with those metals, seven of them Cr's, were then 0.77 eV off, or 0.43 without Cr on BN, which was 2.2 eV too low. Three more were stopped unfinished.", "properties": {"electron barrier": {"bar": "missed, with an error in a change of substrate of 0.63 eV, against a bar of 0.40 and 1.31 for predicting no change", "least_change_taken_as_resolved": "0.65 eV"}, "hole barrier": {"bar": "missed, with an error in a change of substrate of 0.80 eV, against a bar of 0.40 and 1.71 for predicting no change", "least_change_taken_as_resolved": "0.8 eV"}}, "failed": {"a barrier's change between two metals on one substrate": "an error of 0.44 eV, against a bar of 0.40 and 0.38 for predicting no change", "work of separation": "an error in a change of 1.04 J/m², against a bar of 0.45 and 0.54 for predicting no change"}}, "known_limit": "Against measurements of liquid metals on crystals with a gap, this method's works of separation did worse than predicting no change. They are those of ideal, clean faces, and can be many times the measured ones, above all on diamond, SiC and nitrides.", "warnings": ["Nothing tests how far the two crystals would react in time, or whether this interface could be grown. Other faces, endings or oxygen contents can give very different values."], "caution": "Some of these results are doubtful; see the notes after them.", "substrate": {"formula": "CaIr2P2", "space_group": "P3_221", "lattice_lengths_A": [6.59, 6.59, 7.04], "face": "(0001)", "cells_in_the_ending": 2, "outer_planes_before_relaxing": "Ir, P₂ at 0.9 Å, Ca₂Ir₂ at 1.2 Å, P₂ at 1.5 Å", "on_the_relaxed_bare_face": "each element's outermost atom lies at a depth of 0.0 Å for Ir, 0.5 Å for P and 0.8 Å for Ca", "hse06_gap_eV": 0.67, "r2scan_rvv10_gap_without_spin_orbit_coupling_eV": 0.55, "spin_orbit_coupling_included": true, "bare_ionisation_energy_eV": 4.54, "bare_electron_affinity_eV": 3.87}, "film": {"formula": "Ca", "space_group": "Fm-3m", "lattice_lengths_A": [5.555, 5.555, 5.555], "face": "(111)", "cells_in_the_ending": 1, "outer_planes_before_relaxing": "Ca, Ca at 3.2 Å", "note": "The lattice lengths are the unstrained crystal's, and the bare levels the strained film's.", "bare_work_function_eV": 3.24}, "fit": "6 cells of Ca(111) on 2 of CaIr₂P₂(0001), with [1-21] along [2-1-10], in 75.2 Å² and 144 atoms; the film is strained by −3.1% and −3.1% in the plane and +0.6% along its normal", "values": {"electron_barrier_eV": 0.44, "hole_barrier_eV": 0.23, "work_of_separation_J_per_m2": 2.43, "shortest_distance_across_A": 2.64, "interface_dipole_eV": -1.07}, "standard_errors": {}, "definitions": {"electron_barrier_eV": "The substrate's conduction edge less the Fermi level.", "hole_barrier_eV": "The Fermi level less the substrate's valence edge.", "work_of_separation_J_per_m2": "The energy to part the interface into two relaxed slabs, with the film still strained.", "shortest_distance_across_A": "The shortest distance between an atom of the substrate and one of the film.", "interface_dipole_eV": "How far joining raises the film's levels against the substrate's, from where a common vacuum level puts them."}, "search": ["the learned potential PET-MAD, with D3's dispersion, relaxed 32 placings, and has a work of separation of 2.38 J/m² for this one", "CaIr₂P₂(0001) is made neutral by a partly filled outer plane, and ends, before relaxing and in 2 cells of its face, in Ir, P₂ at 0.9 Å, Ca₂Ir₂ at 1.2 Å, P₂ at 1.5 Å"], "other_endings": [], "bonding": "shortest distance across 2.64 Å (Ca–Ir, the film's atom first); contacts within 1.17 times their covalent radii and 0.7 Å of both atoms' shortest: Ca–Ir 13.3 per nm² at 2.64–3.25 Å, Ca–P 12.0 per nm² at 2.72–3.25 Å, Ca–Ca 2.7 per nm² at 3.30–3.44 Å", "structure": {"cell_A": [[-3.295, 5.707, 0.0], [-9.884, -5.707, 0.0], [0.0, 0.0, 51.84]], "symbols": "Ir P P Ca Ir Ca Ir P P Ir Ir P P Ca Ir Ca Ir P P Ir Ir P P Ca Ir Ca Ir P P Ir Ir P P Ca Ir Ca Ir P P Ir Ir P P Ca Ir Ca Ir P P Ir Ir P P Ca Ir Ca Ir P P Ir Ir P P Ca Ir Ca Ir P P Ir Ir P P Ca Ir Ca Ir P P Ir Ir P P Ca Ir Ca Ir P P Ir Ir P P Ca Ir Ca Ir P P Ir Ir P P Ca Ir Ca Ir P P Ir Ir P P Ca Ir Ca Ir P P Ir Ca Ca Ca Ca Ca Ca Ca Ca Ca Ca Ca Ca Ca Ca Ca Ca Ca Ca Ca Ca Ca Ca Ca Ca", "substrate_atoms": 120, "positions_from_the_learned_potential_A": [[-11.1, -2.97, 6.63], [-1.88, 0.64, 6.95], [-8.31, 1.04, 6.97], [-4.44, 3.36, 7.37], [-6.18, 0.77, 7.45], [-8.02, -2.19, 7.37], [-9.51, -4.88, 7.45], [-5.22, -1.33, 7.49], [-11.65, -1.13, 7.6], [-3.43, -0.13, 8.44], [-9.87, 0.21, 8.41], [-5.03, 1.24, 9.37], [-8.36, -4.42, 9.38], [-1.34, 2.25, 9.64], [-12.7, -0.79, 9.7], [-7.81, 2.36, 9.66], [-6.11, -0.82, 9.69], [-1.86, -0.68, 9.94], [-8.45, -0.6, 9.93], [-4.87, 2.91, 10.84], [-8.22, -2.73, 10.83], [-2.93, 3.77, 11.71], [-6.23, -1.94, 11.71], [-3.98, 0.0, 12.01], [-0.9, 0.0, 12.01], [-10.57, 0.0, 12.01], [-7.49, 0.0, 12.01], [-6.23, 1.94, 12.31], [-9.52, -3.77, 12.31], [-11.48, -2.94, 13.18], [-8.19, 2.76, 13.18], [-1.86, 0.66, 14.06], [-8.45, 0.66, 14.06], [-4.6, 3.45, 14.36], [-6.14, 0.78, 14.36], [-7.89, -2.26, 14.36], [-9.44, -4.93, 14.36], [-5.09, -1.28, 14.66], [-11.68, -1.28, 14.66], [-3.4, -0.0, 15.53], [-9.99, 0.0, 15.53], [-5.09, 1.28, 16.4], [-8.39, -4.43, 16.4], [-11.19, -3.45, 16.7], [-12.73, -0.78, 16.7], [-7.89, 2.26, 16.7], [-6.14, -0.78, 16.7], [-1.86, -0.66, 17.01], [-8.45, -0.66, 17.01], [-4.89, 2.94, 17.88], [-8.19, -2.76, 17.88], [-2.93, 3.77, 18.75], [-6.23, -1.94, 18.75], [-3.98, 0.0, 19.05], [-0.9, 0.0, 19.05], [-10.57, 0.0, 19.05], [-7.49, 0.0, 19.05], [-6.23, 1.94, 19.35], [-9.52, -3.77, 19.35], [-11.48, -2.94, 20.23], [-8.19, 2.76, 20.23], [-1.86, 0.66, 21.1], [-8.45, 0.66, 21.1], [-4.6, 3.45, 21.4], [-6.14, 0.78, 21.4], [-7.89, -2.26, 21.4], [-9.44, -4.93, 21.4], [-5.09, -1.28, 21.7], [-11.68, -1.28, 21.7], [-3.4, -0.0, 22.57], [-9.99, 0.0, 22.57], [-5.09, 1.28, 23.44], [-8.39, -4.43, 23.44], [-11.19, -3.45, 23.75], [-12.73, -0.78, 23.75], [-7.89, 2.26, 23.75], [-6.14, -0.78, 23.75], [-1.86, -0.66, 24.05], [-8.45, -0.66, 24.05], [-4.89, 2.94, 24.92], [-8.19, -2.76, 24.92], [-2.93, 3.77, 25.79], [-6.23, -1.94, 25.79], [-3.98, 0.0, 26.09], [-0.9, 0.0, 26.09], [-10.57, 0.0, 26.09], [-7.49, 0.0, 26.09], [-6.23, 1.94, 26.39], [-9.52, -3.77, 26.39], [-11.48, -2.94, 27.27], [-8.19, 2.76, 27.27], [-1.86, 0.66, 28.14], [-8.45, 0.66, 28.14], [-4.6, 3.45, 28.44], [-6.14, 0.78, 28.44], [-7.89, -2.26, 28.44], [-9.44, -4.93, 28.44], [-5.13, -1.3, 28.75], [-11.67, -1.29, 28.74], [-3.38, -0.08, 29.6], [-10.03, 0.08, 29.6], [-5.07, 1.27, 30.47], [-8.48, -4.34, 30.5], [-1.46, 2.21, 30.9], [-12.68, -0.78, 30.78], [-7.79, 2.3, 30.82], [-6.18, -0.8, 30.76], [-1.79, -0.76, 31.04], [-8.47, -0.58, 31.06], [-4.69, 2.88, 32.0], [-8.34, -2.67, 31.99], [-2.78, 3.9, 33.06], [-6.31, -1.93, 32.9], [-3.95, -0.17, 32.75], [-0.94, -0.05, 33.1], [-10.51, 0.26, 32.84], [-7.51, -0.0, 33.16], [-5.96, 1.69, 33.64], [-9.67, -3.84, 33.53], [-7.93, 2.84, 33.95], [-8.65, -2.2, 45.21], [-3.16, 3.51, 42.03], [-10.84, -2.16, 38.63], [-12.38, -0.04, 35.7], [-2.06, 1.6, 45.21], [-6.46, 1.61, 42.03], [-4.25, 1.66, 38.67], [-5.45, 3.85, 35.31], [-11.95, -0.3, 45.21], [-3.16, -0.29, 42.03], [-1.05, -0.25, 38.87], [-2.19, 1.94, 35.01], [-5.36, -0.3, 45.21], [-9.75, -0.29, 42.03], [-7.52, -0.37, 38.97], [-8.7, 1.34, 35.97], [-5.36, 3.51, 45.21], [-6.46, -2.19, 42.03], [-4.23, -2.21, 38.86], [-5.5, -0.44, 35.64], [-8.65, 1.6, 45.21], [-9.75, -4.1, 42.03], [-7.6, -4.08, 38.9], [-8.45, -2.09, 35.19]], "relaxed_positions_A": [[-11.1, -2.97, 6.63], [-1.88, 0.64, 6.95], [-8.31, 1.04, 6.97], [-4.44, 3.36, 7.37], [-6.18, 0.77, 7.45], [-8.02, -2.19, 7.37], [-9.51, -4.88, 7.45], [-5.22, -1.33, 7.49], [-11.65, -1.13, 7.6], [-3.43, -0.13, 8.44], [-9.87, 0.21, 8.41], [-5.03, 1.24, 9.37], [-8.36, -4.42, 9.38], [-1.34, 2.25, 9.64], [-12.7, -0.79, 9.7], [-7.81, 2.36, 9.66], [-6.11, -0.82, 9.69], [-1.86, -0.68, 9.94], [-8.45, -0.6, 9.93], [-4.87, 2.91, 10.84], [-8.22, -2.73, 10.83], [-2.93, 3.77, 11.71], [-6.23, -1.94, 11.71], [-3.98, 0.0, 12.01], [-0.9, 0.0, 12.01], [-10.57, 0.0, 12.01], [-7.49, 0.0, 12.01], [-6.23, 1.94, 12.31], [-9.52, -3.77, 12.31], [-11.48, -2.94, 13.18], [-8.19, 2.76, 13.18], [-1.86, 0.66, 14.06], [-8.45, 0.66, 14.06], [-4.6, 3.45, 14.36], [-6.14, 0.78, 14.36], [-7.89, -2.26, 14.36], [-9.44, -4.93, 14.36], [-5.09, -1.28, 14.66], [-11.68, -1.28, 14.66], [-3.4, 0.0, 15.53], [-9.99, 0.0, 15.53], [-5.09, 1.28, 16.4], [-8.39, -4.43, 16.4], [-11.19, -3.45, 16.7], [-12.73, -0.78, 16.7], [-7.89, 2.26, 16.7], [-6.14, -0.78, 16.7], [-1.86, -0.66, 17.01], [-8.45, -0.66, 17.01], [-4.89, 2.94, 17.88], [-8.19, -2.76, 17.88], [-2.93, 3.77, 18.75], [-6.23, -1.94, 18.75], [-3.98, 0.0, 19.05], [-0.9, 0.0, 19.05], [-10.57, 0.0, 19.05], [-7.49, 0.0, 19.05], [-6.23, 1.94, 19.35], [-9.52, -3.77, 19.35], [-11.48, -2.94, 20.23], [-8.19, 2.76, 20.23], [-1.86, 0.66, 21.1], [-8.45, 0.66, 21.1], [-4.6, 3.45, 21.4], [-6.14, 0.78, 21.4], [-7.89, -2.26, 21.4], [-9.44, -4.93, 21.4], [-5.09, -1.28, 21.7], [-11.68, -1.28, 21.7], [-3.4, 0.0, 22.57], [-9.99, 0.0, 22.57], [-5.09, 1.28, 23.44], [-8.39, -4.43, 23.44], [-11.19, -3.45, 23.75], [-12.73, -0.78, 23.75], [-7.89, 2.26, 23.75], [-6.14, -0.78, 23.75], [-1.86, -0.66, 24.05], [-8.45, -0.66, 24.05], [-4.89, 2.94, 24.92], [-8.19, -2.76, 24.92], [-2.93, 3.77, 25.79], [-6.23, -1.94, 25.79], [-3.98, 0.0, 26.09], [-0.9, 0.0, 26.09], [-10.57, 0.0, 26.09], [-7.49, 0.0, 26.09], [-6.23, 1.94, 26.39], [-9.52, -3.77, 26.39], [-11.48, -2.94, 27.27], [-8.19, 2.76, 27.27], [-1.86, 0.66, 28.14], [-8.45, 0.66, 28.14], [-4.6, 3.45, 28.44], [-6.14, 0.78, 28.44], [-7.89, -2.26, 28.44], [-9.44, -4.93, 28.44], [-5.11, -1.3, 28.74], [-11.65, -1.28, 28.75], [-3.38, -0.09, 29.6], [-10.01, 0.05, 29.62], [-5.04, 1.27, 30.5], [-8.44, -4.36, 30.48], [-1.43, 2.21, 30.83], [-12.68, -0.79, 30.78], [-7.77, 2.3, 30.8], [-6.17, -0.79, 30.76], [-1.8, -0.77, 31.07], [-8.44, -0.59, 31.09], [-4.7, 2.89, 32.04], [-8.34, -2.69, 32.0], [-2.77, 3.92, 33.02], [-6.31, -1.92, 32.88], [-3.93, -0.13, 32.73], [-0.91, 0.01, 33.1], [-10.49, 0.28, 32.84], [-7.49, 0.01, 33.19], [-5.92, 1.68, 33.7], [-9.76, -3.74, 33.49], [-7.86, 2.9, 33.86], [-8.66, -2.2, 45.25], [-3.17, 3.51, 42.07], [-10.86, -2.15, 38.61], [-12.42, 0.06, 35.68], [-2.07, 1.6, 45.25], [-6.47, 1.61, 42.07], [-4.28, 1.69, 38.65], [-5.42, 3.9, 35.29], [-11.96, -0.3, 45.25], [-3.17, -0.29, 42.07], [-1.05, -0.24, 38.91], [-2.25, 1.99, 35.01], [-5.37, -0.3, 45.25], [-9.76, -0.29, 42.07], [-7.55, -0.33, 38.99], [-8.6, 1.41, 35.91], [-5.37, 3.51, 45.25], [-6.47, -2.2, 42.07], [-4.26, -2.17, 38.92], [-5.5, -0.49, 35.62], [-8.66, 1.6, 45.25], [-9.76, -4.1, 42.07], [-7.6, -4.05, 38.88], [-8.49, -2.02, 35.18]], "largest_force_eV_per_A": 0.012}, "notes_on_the_results": {"warnings": ["Alone, the slab of CaIr₂P₂ has states deep in its gap, as a face that isn't fully reconstructed does. Its bare levels, the dipole and the work may therefore be far from a real surface's, and so may the line-up where the crystals hardly bond."]}, "run_times": ["structure search with the learned potential PET-MAD and D3 (144 atoms): 225 s on 16 vCPUs (AMD EPYC).", "r²SCAN+rVV10 potentials and edges of a bulk crystal in our DFT code (15 atoms): 7 s on 16 vCPUs (AMD EPYC).", "HSE06 band edges of a bulk crystal in our DFT code (15 atoms): 17 s on 60 vCPUs (AMD EPYC).", "r²SCAN+rVV10 relaxation of a slab in our DFT code, 2 runs (120 to 144 atoms): 505 to 956 s each on 16 vCPUs (AMD EPYC).", "r²SCAN+rVV10 single point of a slab in our DFT code, 2 runs (120 to 144 atoms): 253 to 538 s each on 60 vCPUs (AMD EPYC).", "r²SCAN+rVV10 relaxation of a slab in our DFT code (24 atoms): 47 s on 16 vCPUs (AMD EPYC).", "r²SCAN+rVV10 single point of a slab in our DFT code (24 atoms): 83 s on 16 vCPUs (Intel Xeon)."]}